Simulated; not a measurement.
{"material": "amorphous Si₉₅Sc₅ oxide", "family": "silicate, aluminate and oxynitride glasses", "design": {"Al": 0, "Mg": 0, "Sr": 0, "La": 0, "Y": 0, "Sc": 5, "Ta": 0, "Ti": 0, "nitrogen": 0}, "nominal_atomic_percent": {"Si": 31.93, "Sc": 1.68, "O": 66.39}, "method": "One small cell of this glass, which a learned potential quenched from the melt. r²SCAN in the DFT code relaxed the atoms without spin, in a cell whose volume the potential had set, and HSE06 was run on the result. A gap lies between a cell's highest filled and lowest empty levels at Γ, so tail and defect states count. The formation energy is from the elements' crystals and O₂ and N₂ molecules, with no correction. The quench is many orders of magnitude faster than any real melt's, and the glass has no hydrogen or pores, so a deposited film may be denser or lighter. This composition may crystallise or unmix when it is really melted.", "check_against_measurements": "None of these values has been checked against measurements.", "atoms_in_the_cell": {"O": 53, "Sc": 2, "Si": 25}, "shows_crystalline_order": false, "formation_energy_ev_per_atom": -2.922, "r2scan_gap_ev": 3.698, "hse06_gap_ev": 5.035, "relaxation": {"converged": true, "steps": 10, "energy_change_ev": -0.146, "largest_force_left_ev_per_angstrom": 0.051}, "structure_from_the_learned_potential": {"cubic_cell_side_angstrom": 10.696, "positions_angstrom": {"O": [[8.926, 10.587, 1.38], [7.753, 4.676, 7.909], [0.706, 2.531, 10.441], [10.171, 6.038, 7.263], [0.569, 0.536, 2.971], [3.05, 8.284, 9.096], [4.895, 1.024, 5.992], [6.494, 6.539, 0.38], [4.815, 9.409, 4.63], [2.105, 6.18, 8.001], [6.491, 6.136, 5.923], [2.778, 0.352, 4.565], [3.404, 9.693, 6.826], [1.017, 7.674, 6.025], [0.398, 4.698, 3.614], [2.928, 3.743, 9.38], [7.08, 10.538, 5.261], [5.705, 1.127, 0.395], [4.628, 5.068, 1.831], [3.131, 1.479, 10.629], [8.623, 3.961, 3.772], [9.149, 6.59, 3.683], [4.544, 2.415, 2.44], [10.494, 1.415, 8.256], [10.168, 10.176, 9.968], [4.971, 2.269, 8.866], [9.578, 5.087, 1.566], [6.57, 6.922, 8.516], [5.574, 4.167, 10.263], [8.66, 2.314, 9.931], [2.957, 4.088, 3.797], [9.647, 9.266, 3.388], [2.504, 3.621, 1.291], [5.135, 4.682, 7.798], [10.151, 4.075, 8.843], [7.183, 1.553, 7.343], [6.884, 2.398, 4.861], [1.532, 6.544, 10.529], [1.494, 4.912, 5.884], [0.478, 10.37, 5.433], [8.84, 6.308, 9.59], [1.155, 2.388, 4.837], [4.038, 6.123, 10.055], [10.445, 9.388, 7.63], [9.217, 8.378, 5.628], [9.905, 8.15, 0.928], [7.203, 8.476, 3.705], [4.438, 10.421, 9.163], [1.826, 10.572, 8.718], [7.854, 8.722, 10.216], [6.005, 0.096, 2.796], [8.94, 1.263, 3.639], [7.116, 2.438, 2.218]], "Sc": [[7.14, 2.721, 8.846], [10.398, 6.39, 0.429]], "Si": [[6.413, 5.702, 7.381], [9.688, 0.078, 2.81], [5.182, 5.566, 0.382], [1.05, 6.202, 6.768], [6.29, 9.77, 4.056], [2.258, 2.846, 10.612], [3.951, 10.472, 5.513], [7.402, 7.198, 9.869], [1.496, 3.978, 4.542], [10.66, 8.954, 6.095], [1.22, 0.778, 4.463], [5.822, 1.501, 1.991], [9.587, 5.1, 3.161], [3.695, 3.81, 2.385], [4.5, 3.866, 9.018], [4.542, 1.092, 9.973], [9.244, 5.279, 8.317], [2.648, 6.771, 9.422], [10.154, 2.532, 9.406], [7.926, 2.532, 3.629], [9.186, 9.409, 0.271], [3.166, 9.722, 8.42], [8.755, 8.107, 4.092], [0.212, 10.569, 8.613], [6.529, 1.224, 5.928]]}}, "structure_relaxed_by_dft": {"cubic_cell_side_angstrom": 10.696, "positions_angstrom": {"O": [[8.922, 10.567, 1.39], [7.877, 4.722, 7.83], [0.72, 2.56, 10.399], [10.274, 6.145, 7.308], [0.553, 0.511, 2.955], [2.925, 8.31, 9.142], [4.885, 1.002, 6.04], [6.501, 6.512, 0.409], [4.784, 9.373, 4.741], [2.266, 6.202, 7.876], [6.47, 6.149, 5.897], [2.781, 0.376, 4.568], [3.278, 9.754, 6.869], [1.066, 7.698, 5.964], [0.35, 4.692, 3.58], [2.973, 3.726, 9.321], [7.068, 10.51, 5.325], [5.655, 0.975, 0.498], [4.585, 5.128, 1.858], [3.147, 1.514, 10.651], [8.585, 3.938, 3.769], [9.113, 6.58, 3.72], [4.525, 2.444, 2.429], [10.499, 1.443, 8.207], [10.047, 10.249, 9.909], [5.063, 2.214, 8.958], [9.518, 5.132, 1.567], [6.593, 6.868, 8.536], [5.528, 4.164, 10.346], [8.671, 2.432, 9.846], [2.915, 4.083, 3.77], [9.61, 9.235, 3.398], [2.506, 3.684, 1.245], [5.336, 4.52, 7.835], [10.266, 4.111, 8.769], [7.21, 1.613, 7.301], [6.833, 2.368, 4.826], [1.484, 6.355, 10.359], [1.462, 4.91, 5.843], [0.463, 10.375, 5.401], [8.884, 6.302, 9.609], [1.115, 2.385, 4.792], [4.059, 6.176, 10.043], [10.533, 9.385, 7.62], [9.23, 8.369, 5.658], [10.039, 8.195, 0.878], [7.165, 8.458, 3.774], [4.399, 10.4, 9.188], [1.79, 10.629, 8.831], [7.859, 8.666, 10.273], [5.939, 0.103, 2.93], [8.917, 1.235, 3.645], [7.092, 2.391, 2.206]], "Sc": [[7.169, 2.832, 8.724], [10.426, 6.393, 0.44]], "Si": [[6.48, 5.702, 7.346], [9.67, 0.046, 2.828], [5.156, 5.587, 0.406], [1.126, 6.236, 6.717], [6.251, 9.735, 4.151], [2.278, 2.875, 10.576], [3.913, 10.474, 5.56], [7.411, 7.154, 9.893], [1.453, 3.976, 4.503], [10.686, 8.955, 6.076], [1.215, 0.771, 4.436], [5.781, 1.463, 2.054], [9.527, 5.1, 3.159], [3.678, 3.835, 2.369], [4.562, 3.802, 9.053], [4.554, 1.044, 10.032], [9.334, 5.327, 8.305], [2.656, 6.741, 9.368], [10.182, 2.579, 9.338], [7.899, 2.503, 3.614], [9.195, 9.402, 0.274], [3.09, 9.744, 8.471], [8.72, 8.092, 4.138], [0.19, 10.602, 8.602], [6.508, 1.218, 5.921]]}}, "run_times": ["a learned potential's quench at 7 K/ps in LAMMPS, 4 melts to a run, 4 runs (399 to 401 atoms): 3,513 to 3,646 s each on 4 vCPUs (AMD EPYC).", "a learned potential's quench of 6 small cells in LAMMPS (80 atoms): 211 s on 4 vCPUs (AMD EPYC).", "r²SCAN relaxation, 6 runs (80 atoms): 40 to 114 s each on 16 vCPUs (AMD EPYC, Intel Xeon).", "r²SCAN single point, 6 runs (80 atoms): 6 to 16 s each on 16 vCPUs (Intel Xeon).", "HSE06 single point, 6 runs (80 atoms): 14 to 35 s each on 16 vCPUs (Intel Xeon)."]}